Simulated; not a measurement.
{"series": "Pairs of a vacancy of O with a defect on a site of La in hexagonal La2O3, at the charge +3", "what_changes": "the partner", "about": "These values are gathered from the members' own records, and the series may have further members that aren't given here. A pair of members is compared in the methods that have both. The methods disagree on it if two put it in opposite orders, each by more than any stated margin, and it's otherwise too close to tell if one is within that margin. Signs are counted likewise. A percentage is null where the mean size is within the margin. Agreement between methods doesn't show that they're right.", "quantities": [{"quantity": "the relaxation volume with the Fermi level tied to the conduction band's edge, in Å³", "methods_and_checks": ["Plane-wave PAW DFT, from supercells' stresses, with each method on its own lattice. Against measurements, and as a share of their mean size, HSE06 missed the volumes of 12 dopants in Si, Ge, GaAs and diamond by 20% on average, the pressure shifts of 16 levels in Si, Ge, GaAs and InP by 19%, and the traceless dipoles of 6 defects in Si and diamond by 26%, with every clear sign right. Most of those levels' shifts are largely the band's own. No other host was checked, and so no oxide or nitride."], "members": [{"member": "Ge on a site of La", "note": "This volume probably depends on the supercell.", "HSE06": 6.7, "DD-r²SCAN": 4.2, "r²SCAN": 4.8}, {"member": "Hf on a site of La", "note": "This volume probably depends on the supercell.", "HSE06": 0.2, "DD-r²SCAN": -2.5, "r²SCAN": -2.2}, {"member": "Si on a site of La", "HSE06": 4.7, "DD-r²SCAN": 1.7, "r²SCAN": 2.1}, {"member": "Zr on a site of La", "note": "This volume probably depends on the supercell.", "HSE06": 0.7, "DD-r²SCAN": -2.0, "r²SCAN": -1.6}], "agreement": {"margin": 0.7, "all methods": {"on_each_member's_sign": {"agree": 2, "disagree": 0, "too_close_to_tell": 2}, "on_each_pair's_order": {"agree": 5, "disagree": 0, "too_close_to_tell": 1}}, "DD-r²SCAN against HSE06": {"on_each_member's_sign": {"agree": 2, "disagree": 0, "too_close_to_tell": 2}, "on_each_pair's_order": {"agree": 5, "disagree": 0, "too_close_to_tell": 1}, "mean_difference": -2.73, "mean_absolute_difference_as_percent_of_the_mean_size": 88.6, "mean_absolute_difference_in_changes_between_members_as_percent_of_their_mean_size": 6.4}, "r²SCAN against HSE06": {"on_each_member's_sign": {"agree": 2, "disagree": 0, "too_close_to_tell": 2}, "on_each_pair's_order": {"agree": 5, "disagree": 0, "too_close_to_tell": 1}, "mean_difference": -2.3, "mean_absolute_difference_as_percent_of_the_mean_size": 74.8, "mean_absolute_difference_in_changes_between_members_as_percent_of_their_mean_size": 9.4}}}]}